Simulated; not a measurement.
{"material": "P-4m2 HgCdTe₂(001) [zincblende (100)] on P-4m2 CdZnTe₂(100) [zincblende (110)]", "family": "junctions of semiconductors and insulators", "design": {"substrate": "CdZnTe2", "film": "HgCdTe2", "fit": 1}, "method": "One abrupt interface between two stoichiometric slabs in vacuum, at 0 K, with the film strained to the substrate. Indices are on the axes of each space group's standard setting. Each crystal was relaxed beforehand in r²SCAN+rVV10 in VASP. The learned potential PET-MAD ranked its faces and endings, and with D3 chose the arrangement, and but for magnetic metals and some other magnets set the film's thinning and inner displacements and each slab's far face, which DFT holds as they are. r²SCAN+rVV10 in our DFT code (PAW, 480 eV, dipole correction) relaxed up to 6 Å on each side of the interface, and the same atoms of each slab alone, for up to three pairs of endings. The values are those of the pair with the highest work of separation less the cost of its two cuts, which is the potential's less what the bare slabs gain in DFT. Band edges are those of the unstrained bulk crystals in HSE06, plus any spin–orbit shift from r²SCAN in VASP, lined up by the atoms' potentials in each slab's middle, and followed to the interface along any field there.", "check_against_measurements": {"summary": "The valence offsets were compared with published measurements on 103 pairs, whatever face was measured, and the conduction offsets on 40, many of them derived from measured gaps. They were 0.91 and 0.93 eV off (root mean square). Half of the valence offsets were within 0.38 eV, but 19 missed by over 1 eV, and the worst by 3.9 eV. Sorted afterwards, those with a face that is said to be made neutral by a partly filled plane, or with a warning of a field, did no better than predicting no change, and those with a gap of over 6 eV were about 1.2 eV off. The work and the dipole are unchecked. About a fifth of the library was added after this comparison: most of its magnets, ordered alloys and semimetals, every crystal of over 24 atoms, and those with Pr, Nd or a noble gas.", "properties": {"valence offset": {"bar": "missed, with a mean error in a change of 0.92 eV, against a bar of 0.35 and 1.76 for predicting no change", "least_change_taken_as_resolved": "0.95 eV"}, "conduction offset": {"bar": "missed, with a mean error in a change of 0.70 eV, against a bar of 0.35 and 1.42 for predicting no change", "least_change_taken_as_resolved": "0.95 eV"}}}, "warnings": ["Spin–orbit coupling may close or invert HgCdTe₂'s gap, which these edges don't allow for, so they may be out by a few tenths of an eV.", "Under this face, CdZnTe₂'s ordered cell has planes with unlike shares of Cd and Zn, where a random alloy's are alike. So its bare levels and the values belong to this ordering and ending, and needn't be the alloy's.", "Under this face, HgCdTe₂'s ordered cell has planes with unlike shares of Hg and Cd, where a random alloy's are alike. So its bare levels and the values belong to this ordering and ending, and needn't be the alloy's.", "CdZnTe₂ is a small ordered cell, which stands for a crystal whose mixed atoms are usually disordered. Its gap and band edges may differ from a random one's by a few tenths of an eV.", "HgCdTe₂ is a small ordered cell, which stands for a crystal whose mixed atoms are usually disordered. Its gap and band edges may differ from a random one's by a few tenths of an eV.", "Nothing tests how far the two crystals would react in time, or whether this interface could be grown. Other faces, endings or oxygen contents can give very different values."], "caution": "Some of these results are doubtful; see the notes after them.", "substrate": {"formula": "CdZnTe2", "space_group": "P-4m2", "lattice_lengths_A": [4.431, 4.431, 6.381], "face": "(100)", "cells_in_the_ending": 1, "outer_planes_before_relaxing": "CdTe, ZnTe at 2.2 Å", "on_the_relaxed_bare_face": "each element's outermost atom lies at a depth of 0.0 Å for Te, 0.7 Å for Cd and 2.3 Å for Zn", "hse06_gap_eV": 1.53, "r2scan_rvv10_gap_without_spin_orbit_coupling_eV": 1.36, "spin_orbit_coupling_included": true, "bare_ionisation_energy_eV": 5.32, "bare_electron_affinity_eV": 3.79}, "film": {"formula": "HgCdTe2", "space_group": "P-4m2", "lattice_lengths_A": [4.609, 4.609, 6.555], "face": "(001)", "cells_in_the_ending": 2, "outer_planes_before_relaxing": "Hg, Te₂ at 1.6 Å", "on_the_relaxed_bare_face": "each element's outermost atom lies at a depth of 0.0 Å for Hg, 0.1 Å for Te and 1.8 Å for Cd", "note": "The lattice lengths are the unstrained crystal's, and the bare levels the strained film's.", "hse06_gap_eV": 0.43, "r2scan_rvv10_gap_without_spin_orbit_coupling_eV": 0.29, "spin_orbit_coupling_included": true, "bare_ionisation_energy_eV": 5.08, "bare_electron_affinity_eV": 4.65}, "fit": "4 cells of HgCdTe₂(001) on 3 of CdZnTe₂(100), with [1-10] along [001], in 84.8 Å² and 124 atoms; the film is strained by +2.0% and −2.1% in the plane and +0.2% along its normal", "values": {"valence_offset_eV": 0.09, "conduction_offset_eV": -1.01, "work_of_separation_J_per_m2": 0.22, "shortest_distance_across_A": 2.85, "interface_dipole_eV": -0.15, "alignment": "between types I and II, as the two valence edges are nearly level"}, "standard_errors": {}, "definitions": {"valence_offset_eV": "The film's valence edge less the substrate's.", "conduction_offset_eV": "The film's conduction edge less the substrate's.", "work_of_separation_J_per_m2": "The energy to part the interface into two relaxed slabs, with the film still strained.", "shortest_distance_across_A": "The shortest distance between an atom of the substrate and one of the film.", "interface_dipole_eV": "How far joining raises the film's levels against the substrate's, from where a common vacuum level puts them."}, "search": ["the learned potential PET-MAD, with D3's dispersion, relaxed 32 placings of 2 pairs of endings, and has a work of separation of 0.21 J/m² for this one", "CdZnTe₂ ends, before relaxing and in one cell of its face, in CdTe, ZnTe at 2.2 Å", "HgCdTe₂(001) is made neutral by a partly filled outer plane, and ends, before relaxing and in 2 cells of its face, in Hg, Te₂ at 1.6 Å", "CdZnTe₂'s indices are on its ordered cell's axes, and its (100) is the (110) face of its parent zincblende", "HgCdTe₂'s indices are on its ordered cell's axes, and its (001) is the (100) face of its parent zincblende"], "other_endings": ["in the same DFT with CdZnTe₂ ending in ZnTe, CdTe at 2.2 Å, which ranks 0.03 J/m² behind: valence offset +0.67 eV, conduction offset −0.43 eV, dipole +0.32 eV and work of separation 0.18 J/m², with a bare ionisation energy of 5.42 eV for CdZnTe₂ and Hg–Te nearest across (its joined cell's furthest atom, of Hg, moved 1.43 Å; less sure, for a rearranged joined cell and a rearranged bare slab)"], "bonding": "shortest distance across 2.85 Å (Hg–Te, the film's atom first); contacts within 1.17 times their covalent radii and 0.7 Å of both atoms' shortest: Hg–Te 1.2 per nm² at 2.85 Å, Te–Cd 2.4 per nm² at 3.01–3.26 Å", "structure": {"cell_A": [[0.0, 6.381, 0.0], [-13.292, 0.0, 0.0], [0.0, 0.0, 60.48]], "symbols": "Zn Te Cd Te Zn Te Cd Te Zn Te Cd Te Zn Te Cd Te Zn Te Cd Te Zn Te Cd Te Zn Te Cd Te Zn Te Cd Te Zn Te Cd Te Zn Te Cd Te Zn Te Cd Te Zn Te Cd Te Zn Te Cd Te Zn Te Cd Te Zn Te Cd Te Hg Te Te Cd Cd Te Te Hg Hg Te Te Cd Cd Te Te Hg Hg Te Te Cd Cd Te Te Hg Hg Te Te Cd Cd Te Te Hg Hg Te Te Cd Cd Te Te Hg Hg Te Te Cd Cd Te Te Hg Hg Te Te Cd Cd Te Te Hg Hg Te Te Cd Cd Te Te Hg", "substrate_atoms": 60, "positions_from_the_learned_potential_A": [[-6.65, 2.78, 7.84], [-8.86, 1.64, 7.05], [-8.86, 0.09, 9.39], [-6.65, 4.72, 9.56], [-6.65, 3.19, 11.71], [-8.86, 1.73, 11.71], [-8.86, 0.0, 13.93], [-6.65, 4.65, 13.93], [-6.65, 3.19, 16.15], [-8.86, 1.73, 16.15], [-8.86, 0.0, 18.36], [-6.65, 4.65, 18.36], [-6.65, 3.19, 20.58], [-8.86, 1.73, 20.58], [-8.89, 6.36, 22.78], [-6.62, 4.73, 22.69], [-6.75, 3.31, 24.88], [-8.84, 1.72, 24.98], [-8.61, 0.2, 27.33], [-6.74, 4.52, 27.16], [-2.22, 2.78, 7.84], [-4.43, 1.64, 7.05], [-4.43, 0.09, 9.39], [-2.22, 4.72, 9.56], [-2.22, 3.19, 11.71], [-4.43, 1.73, 11.71], [-4.43, 0.0, 13.93], [-2.22, 4.65, 13.93], [-2.22, 3.19, 16.15], [-4.43, 1.73, 16.15], [-4.43, 0.0, 18.36], [-2.22, 4.65, 18.36], [-2.22, 3.19, 20.58], [-4.43, 1.73, 20.58], [-4.36, 0.04, 22.81], [-2.18, 4.65, 22.81], [-2.16, 3.21, 25.06], [-4.47, 1.85, 24.97], [-4.53, 6.04, 26.63], [-2.29, 4.59, 27.29], [-11.08, 2.78, 7.84], [-0.0, 1.64, 7.05], [-13.29, 0.09, 9.39], [-11.08, 4.72, 9.56], [-11.08, 3.19, 11.71], [0.0, 1.73, 11.71], [0.0, 0.0, 13.93], [-11.08, 4.65, 13.93], [-11.08, 3.19, 16.15], [0.0, 1.73, 16.15], [0.0, 0.0, 18.36], [-11.08, 4.65, 18.36], [-11.08, 3.19, 20.58], [0.0, 1.73, 20.58], [-0.01, 0.1, 22.9], [-11.13, 4.67, 22.74], [-11.06, 3.14, 24.89], [-13.27, 1.7, 25.24], [-13.26, 6.09, 27.37], [-10.84, 4.81, 26.89], [-7.2, 0.16, 53.43], [-2.44, 4.7, 53.32], [-5.31, 2.0, 53.32], [-7.2, 3.35, 51.61], [-3.88, 0.16, 51.63], [-5.54, 4.95, 49.98], [-2.21, 1.74, 49.98], [-7.19, 0.15, 48.34], [-3.87, 3.34, 48.34], [-2.21, 4.94, 46.69], [-5.53, 1.75, 46.69], [-7.19, 3.34, 45.05], [-3.87, 0.15, 45.05], [-5.53, 4.94, 43.42], [-2.21, 1.75, 43.42], [-7.19, 0.15, 41.77], [-3.87, 3.34, 41.77], [-2.21, 4.94, 40.12], [-5.53, 1.75, 40.12], [-7.19, 3.34, 38.48], [-3.87, 0.15, 38.48], [-5.53, 4.94, 36.85], [-2.21, 1.75, 36.85], [-7.19, 0.15, 35.2], [-3.87, 3.34, 35.2], [-2.15, 4.86, 33.6], [-5.56, 1.78, 33.54], [-7.18, 3.33, 31.82], [-3.73, 0.21, 32.08], [-5.63, 5.26, 30.46], [-1.99, 1.45, 30.17], [-3.75, 3.45, 29.93], [-0.55, 0.16, 53.43], [-9.09, 4.7, 53.32], [-11.96, 2.0, 53.32], [-0.56, 3.35, 51.61], [-10.53, 0.16, 51.63], [-12.18, 4.95, 49.98], [-8.85, 1.74, 49.98], [-0.55, 0.15, 48.34], [-10.52, 3.34, 48.34], [-8.86, 4.94, 46.69], [-12.18, 1.75, 46.69], [-0.55, 3.34, 45.05], [-10.52, 0.15, 45.05], [-12.18, 4.94, 43.42], [-8.86, 1.75, 43.42], [-0.55, 0.15, 41.77], [-10.52, 3.34, 41.77], [-8.86, 4.94, 40.12], [-12.18, 1.75, 40.12], [-0.55, 3.34, 38.48], [-10.52, 0.15, 38.48], [-12.18, 4.94, 36.85], [-8.86, 1.75, 36.85], [-0.55, 0.15, 35.2], [-10.52, 3.34, 35.2], [-8.86, 4.9, 33.49], [-12.13, 1.74, 33.54], [-0.58, 3.21, 31.91], [-10.5, 0.14, 31.88], [-12.56, 5.24, 30.39], [-8.81, 1.57, 29.99], [-10.66, 3.49, 29.43]], "relaxed_positions_A": [[-6.65, 2.78, 7.84], [-8.86, 1.64, 7.05], [-8.86, 0.09, 9.39], [-6.65, 4.72, 9.56], [-6.65, 3.19, 11.71], [-8.86, 1.73, 11.71], [-8.86, 0.0, 13.93], [-6.65, 4.65, 13.93], [-6.65, 3.19, 16.15], [-8.86, 1.73, 16.15], [-8.86, 0.0, 18.36], [-6.65, 4.65, 18.36], [-6.65, 3.19, 20.58], [-8.86, 1.73, 20.58], [-8.89, 6.35, 22.78], [-6.62, 4.74, 22.69], [-6.76, 3.32, 24.86], [-8.84, 1.71, 24.98], [-8.59, 0.19, 27.33], [-6.73, 4.49, 27.16], [-2.22, 2.78, 7.84], [-4.43, 1.64, 7.05], [-4.43, 0.09, 9.39], [-2.22, 4.72, 9.56], [-2.22, 3.19, 11.71], [-4.43, 1.73, 11.71], [-4.43, 0.0, 13.93], [-2.22, 4.65, 13.93], [-2.22, 3.19, 16.15], [-4.43, 1.73, 16.15], [-4.43, 0.0, 18.36], [-2.22, 4.65, 18.36], [-2.22, 3.19, 20.58], [-4.43, 1.73, 20.58], [-4.36, 0.05, 22.82], [-2.18, 4.66, 22.82], [-2.16, 3.22, 25.07], [-4.47, 1.85, 24.99], [-4.53, 6.04, 26.64], [-2.29, 4.6, 27.31], [-11.08, 2.78, 7.84], [-0.0, 1.64, 7.05], [-13.29, 0.09, 9.39], [-11.08, 4.72, 9.56], [-11.08, 3.19, 11.71], [0.0, 1.73, 11.71], [0.0, 0.0, 13.93], [-11.08, 4.65, 13.93], [-11.08, 3.19, 16.15], [0.0, 1.73, 16.15], [0.0, 0.0, 18.36], [-11.08, 4.65, 18.36], [-11.08, 3.19, 20.58], [0.0, 1.73, 20.58], [-0.02, 0.1, 22.89], [-11.13, 4.67, 22.73], [-11.05, 3.14, 24.87], [-13.27, 1.7, 25.24], [-13.26, 6.08, 27.34], [-10.83, 4.82, 26.88], [-7.2, 0.17, 53.43], [-2.45, 4.72, 53.32], [-5.32, 2.02, 53.31], [-7.21, 3.36, 51.6], [-3.89, 0.17, 51.63], [-5.54, 4.96, 49.98], [-2.21, 1.75, 49.98], [-7.2, 0.16, 48.33], [-3.88, 3.35, 48.33], [-2.22, 4.95, 46.68], [-5.54, 1.76, 46.68], [-7.2, 3.35, 45.05], [-3.88, 0.16, 45.05], [-5.54, 4.95, 43.41], [-2.22, 1.76, 43.41], [-7.2, 0.16, 41.76], [-3.88, 3.35, 41.76], [-2.22, 4.95, 40.11], [-5.54, 1.76, 40.11], [-7.2, 3.35, 38.48], [-3.88, 0.16, 38.48], [-5.54, 4.95, 36.84], [-2.22, 1.76, 36.84], [-7.2, 0.16, 35.19], [-3.88, 3.35, 35.19], [-2.15, 4.86, 33.61], [-5.56, 1.8, 33.56], [-7.18, 3.35, 31.82], [-3.74, 0.21, 32.1], [-5.64, 5.29, 30.48], [-2.02, 1.46, 30.21], [-3.76, 3.47, 29.93], [-0.56, 0.17, 53.43], [-9.09, 4.72, 53.32], [-11.96, 2.02, 53.31], [-0.56, 3.36, 51.6], [-10.53, 0.17, 51.63], [-12.19, 4.96, 49.98], [-8.86, 1.75, 49.98], [-0.55, 0.16, 48.33], [-10.52, 3.35, 48.33], [-8.86, 4.95, 46.68], [-12.18, 1.76, 46.68], [-0.55, 3.35, 45.05], [-10.52, 0.16, 45.05], [-12.18, 4.95, 43.41], [-8.86, 1.76, 43.41], [-0.55, 0.16, 41.76], [-10.52, 3.35, 41.76], [-8.86, 4.95, 40.11], [-12.18, 1.76, 40.11], [-0.55, 3.35, 38.48], [-10.52, 0.16, 38.48], [-12.18, 4.95, 36.84], [-8.86, 1.76, 36.84], [-0.55, 0.16, 35.19], [-10.52, 3.35, 35.19], [-8.86, 4.91, 33.5], [-12.13, 1.74, 33.55], [-0.58, 3.22, 31.91], [-10.51, 0.15, 31.87], [-12.54, 5.22, 30.39], [-8.8, 1.57, 30.0], [-10.63, 3.49, 29.39]], "largest_force_eV_per_A": 0.026}, "notes_on_the_results": {"warnings": ["HgCdTe₂'s bare levels, and so the dipole, are those of its partly filled plane, and may be far from a real surface's. So may the line-up, where the crystals hardly bond.", "The joined cell has rearranged, moving an atom of Hg in HgCdTe₂ by 1.3 Å, and another search could end elsewhere.", "Alone, the slab of HgCdTe₂ has rearranged, moving an atom of Hg by 1.5 Å. Its bare levels are that slab's, and the work is measured against it."]}, "run_times": ["structure search with the learned potential PET-MAD and D3 (124 atoms): 231 s on 16 vCPUs (AMD EPYC).", "r²SCAN+rVV10 potentials and edges of a bulk crystal in our DFT code, 2 runs (4 atoms): 4 to 5 s each on 16 vCPUs (AMD EPYC).", "HSE06 band edges of a bulk crystal in our DFT code, 2 runs (4 atoms): 8 s each on 16 vCPUs (AMD EPYC).", "r²SCAN+rVV10 relaxation of a slab in our DFT code, 5 runs (60 to 124 atoms): 65 to 574 s each on 16 vCPUs (AMD EPYC).", "r²SCAN+rVV10 single point of a slab in our DFT code, 5 runs (60 to 124 atoms): 61 to 295 s each on 16 vCPUs (AMD EPYC)."]}